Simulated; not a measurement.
{"material": "P2₁ HfZrO₄(001) [ferroelectric hafnia (100)] on Pca2₁ HfO₂(100)", "family": "junctions of semiconductors and insulators", "design": {"substrate": "HfO2 Pca2_1", "film": "HfZrO4 P2_1", "fit": 1}, "method": "One abrupt interface between two stoichiometric slabs in vacuum, at 0 K, with the film strained to the substrate. Indices are on the axes of each space group's standard setting. Each crystal was relaxed beforehand in r²SCAN+rVV10 in VASP. The learned potential PET-MAD ranked its faces and endings, and with D3 chose the arrangement, and but for magnetic metals and some other magnets set the film's thinning and inner displacements and each slab's far face, which DFT holds as they are. r²SCAN+rVV10 in our DFT code (PAW, 480 eV, dipole correction) relaxed up to 6 Å on each side of the interface, and the same atoms of each slab alone, for up to three pairs of endings. The values are those of the pair with the highest work of separation less the cost of its two cuts, which is the potential's less what the bare slabs gain in DFT. Band edges are those of the unstrained bulk crystals in HSE06, plus any spin–orbit shift from r²SCAN in VASP, lined up by the atoms' potentials in each slab's middle, and followed to the interface along any field there.", "check_against_measurements": {"summary": "The valence offsets were compared with published measurements on 103 pairs, whatever face was measured, and the conduction offsets on 40, many of them derived from measured gaps. They were 0.91 and 0.93 eV off (root mean square). Half of the valence offsets were within 0.38 eV, but 19 missed by over 1 eV, and the worst by 3.9 eV. Sorted afterwards, those with a face that is said to be made neutral by a partly filled plane, or with a warning of a field, did no better than predicting no change, and those with a gap of over 6 eV were about 1.2 eV off. The work and the dipole are unchecked. About a fifth of the library was added after this comparison: most of its magnets, ordered alloys and semimetals, every crystal of over 24 atoms, and those with Pr, Nd or a noble gas.", "properties": {"valence offset": {"bar": "missed, with a mean error in a change of 0.92 eV, against a bar of 0.35 and 1.76 for predicting no change", "least_change_taken_as_resolved": "0.95 eV"}, "conduction offset": {"bar": "missed, with a mean error in a change of 0.70 eV, against a bar of 0.35 and 1.42 for predicting no change", "least_change_taken_as_resolved": "0.95 eV"}}}, "warnings": ["Under this face, HfZrO₄'s ordered cell has planes with unlike shares of Hf and Zr, where a random alloy's are alike. So its bare levels and the values belong to this ordering and ending, and needn't be the alloy's.", "HfZrO₄ is a small ordered cell, which stands for a crystal whose mixed atoms are usually disordered. Its gap and band edges may differ from a random one's by a few tenths of an eV.", "Nothing tests how far the two crystals would react in time, or whether this interface could be grown. Other faces, endings or oxygen contents can give very different values."], "caution": "Some of these results are doubtful; see the notes after them.", "substrate": {"formula": "HfO2", "space_group": "Pca2_1", "lattice_lengths_A": [5.223, 5.015, 5.037], "face": "(100)", "cells_in_the_ending": 1, "outer_planes_before_relaxing": "O, O at 0.5 Å, Hf at 1.1 Å, Hf at 1.4 Å (the cut goes through a plane of O₂, and leaves it partly filled, with O)", "on_the_relaxed_bare_face": "each element's outermost atom lies at a depth of 0.0 Å for O and 0.9 Å for Hf", "hse06_gap_eV": 6.04, "r2scan_rvv10_gap_without_spin_orbit_coupling_eV": 4.95, "spin_orbit_coupling_included": true, "bare_ionisation_energy_eV": 8.79, "bare_electron_affinity_eV": 2.75}, "film": {"formula": "HfZrO4", "space_group": "P2_1", "lattice_lengths_A": [5.039, 5.06, 5.247], "face": "(001)", "cells_in_the_ending": 1, "outer_planes_before_relaxing": "O, O at 0.5 Å, Hf at 1.0 Å, Hf at 1.4 Å (the cut goes through a plane of O₂, and leaves it partly filled, with O)", "on_the_relaxed_bare_face": "each element's outermost atom lies at a depth of 0.0 Å for O, 0.9 Å for Hf and 3.5 Å for Zr", "note": "The lattice lengths are the unstrained crystal's, and the bare levels the strained film's.", "hse06_gap_eV": 5.72, "r2scan_rvv10_gap_without_spin_orbit_coupling_eV": 4.6, "spin_orbit_coupling_included": true, "bare_ionisation_energy_eV": 8.73, "bare_electron_affinity_eV": 3.01}, "fit": "1 cell of HfZrO₄(001) on 1 of HfO₂(100), with [100] along [010], in 25.3 Å² and 90 atoms; the film is strained by −0.5% and −0.5% in the plane and +0.6% along its normal", "values": {"valence_offset_eV": 0.08, "conduction_offset_eV": -0.24, "work_of_separation_J_per_m2": 3.89, "shortest_distance_across_A": 2.13, "interface_dipole_eV": 0.01, "alignment": "between types I and II, as the two valence edges are nearly level"}, "standard_errors": {"work_of_separation_J_per_m2": 0.05, "valence_offset_eV": 0.01, "conduction_offset_eV": 0.01, "interface_dipole_eV": 0.09}, "definitions": {"valence_offset_eV": "The film's valence edge less the substrate's.", "conduction_offset_eV": "The film's conduction edge less the substrate's.", "work_of_separation_J_per_m2": "The energy to part the interface into two relaxed slabs, with the film still strained.", "shortest_distance_across_A": "The shortest distance between an atom of the substrate and one of the film.", "interface_dipole_eV": "How far joining raises the film's levels against the substrate's, from where a common vacuum level puts them.", "standard_errors": "Rough allowances for tied endings, a field in a slab, charge in r²SCAN's bands or a semimetal's gap on the k-mesh. They aren't statistical, and leave out the method's own error."}, "search": ["the learned potential PET-MAD, with D3's dispersion, relaxed 64 placings of 2 pairs of endings, and has a work of separation of 3.73 J/m² for this one", "HfO₂ ends, before relaxing and in one cell of its face, in O, O at 0.5 Å, Hf at 1.1 Å, Hf at 1.4 Å (the cut goes through a plane of O₂, and leaves it partly filled, with O)", "HfZrO₄ ends, before relaxing and in one cell of its face, in O, O at 0.5 Å, Hf at 1.0 Å, Hf at 1.4 Å (the cut goes through a plane of O₂, and leaves it partly filled, with O)", "HfZrO₄'s indices are on its ordered cell's axes, and its (001) is the (100) face of its parent ferroelectric hafnia", "HfZrO₄ is chiral, and the search may have laid it in either hand"], "other_endings": ["in the same DFT with HfZrO₄ ending in O, O at 0.5 Å, Zr at 1.1 Å, Zr at 1.4 Å (the cut goes through a plane of O₂, and leaves it partly filled, with O), which ranks 0.11 J/m² behind: valence offset +0.06 eV, conduction offset −0.27 eV, dipole −0.16 eV and work of separation 3.79 J/m², with a bare ionisation energy of 8.58 eV for HfZrO₄ and O–Hf nearest across (its joined cell's furthest atom, of O, moved 0.02 Å)", "another pair of endings ties with the first, in this ranking or in the potential's alone, so its values could have come first"], "bonding": "shortest distance across 2.13 Å (Hf–O, the film's atom first); contacts within 1.17 times their covalent radii and 0.7 Å of both atoms' shortest: Hf–O 11.9 per nm² at 2.13–2.23 Å, O–Hf 11.9 per nm² at 2.13–2.23 Å", "structure": {"cell_A": [[5.015, 0.0, 0.0], [0.0, 5.037, 0.0], [0.0, 0.0, 53.76]], "symbols": "O O Hf Hf O O O O Hf Hf O O O O Hf Hf O O O O Hf Hf O O O O Hf Hf O O O O Hf Hf O O O O Hf Hf O O O O Zr Zr O O O O Hf Hf O O O O Zr Zr O O O O Hf Hf O O O O Zr Zr O O O O Hf Hf O O O O Zr Zr O O O O Hf Hf O O", "substrate_atoms": 42, "positions_from_the_learned_potential_A": [[0.01, 3.82, 7.4], [2.46, 1.13, 7.59], [1.2, 2.53, 8.34], [3.79, 4.99, 8.52], [2.72, 3.43, 9.2], [0.08, 1.29, 9.45], [0.11, 3.79, 9.99], [2.74, 0.84, 10.33], [3.82, 2.52, 10.93], [1.18, 5.01, 11.25], [2.18, 3.27, 11.82], [4.83, 1.26, 12.24], [4.82, 3.77, 12.55], [2.15, 0.69, 13.04], [1.17, 2.52, 13.56], [3.85, 0.0, 13.9], [2.87, 3.21, 14.41], [0.2, 1.26, 14.95], [0.2, 3.78, 15.11], [2.87, 0.69, 15.65], [3.85, 2.52, 16.17], [1.17, 0.0, 16.51], [2.15, 3.21, 17.03], [4.81, 1.26, 17.56], [4.81, 3.78, 17.72], [2.15, 0.69, 18.26], [1.17, 2.52, 18.78], [3.85, 0.0, 19.12], [2.87, 3.21, 19.64], [0.2, 1.26, 20.17], [0.2, 3.78, 20.34], [2.86, 0.7, 20.87], [3.85, 2.52, 21.4], [1.17, 5.04, 21.74], [2.16, 3.22, 22.26], [4.82, 1.26, 22.79], [4.82, 3.78, 22.96], [2.16, 0.71, 23.49], [1.17, 2.52, 24.02], [3.85, 5.04, 24.37], [2.86, 3.23, 24.88], [0.2, 1.26, 25.41], [4.98, 1.28, 46.36], [2.54, 3.63, 46.19], [3.8, 5.03, 45.4], [1.21, 2.46, 45.24], [2.28, 0.9, 44.54], [4.93, 3.78, 44.26], [4.89, 1.25, 43.74], [2.3, 3.38, 43.42], [1.2, 5.03, 42.81], [3.85, 2.49, 42.49], [2.82, 0.77, 41.91], [0.19, 3.78, 41.5], [0.19, 1.25, 41.18], [2.88, 3.21, 40.7], [3.85, 0.01, 40.16], [1.17, 2.53, 39.83], [2.14, 0.69, 39.3], [4.82, 3.78, 38.76], [4.81, 1.26, 38.58], [2.17, 3.22, 38.05], [1.16, 5.03, 37.53], [3.86, 2.51, 37.19], [2.85, 0.71, 36.67], [0.21, 3.78, 36.14], [0.2, 1.26, 35.96], [2.88, 3.21, 35.42], [3.85, 0.01, 34.89], [1.17, 2.53, 34.55], [2.14, 0.69, 34.02], [4.82, 3.78, 33.48], [4.82, 1.26, 33.3], [2.17, 3.22, 32.77], [1.16, 5.03, 32.25], [3.86, 2.51, 31.91], [2.86, 0.71, 31.39], [0.21, 3.78, 30.86], [0.2, 1.26, 30.68], [2.88, 3.2, 30.14], [3.85, 0.01, 29.61], [1.17, 2.53, 29.28], [2.14, 0.68, 28.75], [4.83, 3.78, 28.2], [4.82, 1.26, 28.03], [2.17, 3.22, 27.51], [1.16, 5.03, 26.98], [3.85, 2.52, 26.64], [2.86, 0.71, 26.12], [0.2, 3.78, 25.58]], "relaxed_positions_A": [[0.01, 3.82, 7.4], [2.46, 1.13, 7.59], [1.2, 2.53, 8.34], [3.79, 4.99, 8.52], [2.72, 3.43, 9.2], [0.08, 1.29, 9.45], [0.11, 3.79, 9.99], [2.74, 0.84, 10.33], [3.82, 2.52, 10.93], [1.18, 5.01, 11.25], [2.18, 3.27, 11.82], [4.83, 1.26, 12.24], [4.82, 3.77, 12.55], [2.15, 0.69, 13.04], [1.17, 2.52, 13.56], [3.85, 0.0, 13.9], [2.87, 3.21, 14.41], [0.2, 1.26, 14.95], [0.2, 3.78, 15.11], [2.87, 0.69, 15.65], [3.85, 2.52, 16.17], [1.17, 0.0, 16.51], [2.15, 3.21, 17.03], [4.81, 1.26, 17.56], [4.81, 3.78, 17.72], [2.15, 0.69, 18.26], [1.17, 2.52, 18.78], [3.85, 0.0, 19.12], [2.87, 3.21, 19.64], [0.2, 1.26, 20.18], [0.2, 3.78, 20.34], [2.87, 0.69, 20.88], [3.85, 2.52, 21.4], [1.17, 5.04, 21.74], [2.15, 3.21, 22.26], [4.81, 1.26, 22.79], [4.81, 3.78, 22.96], [2.15, 0.69, 23.5], [1.17, 2.52, 24.01], [3.85, 5.04, 24.36], [2.87, 3.21, 24.88], [0.2, 1.26, 25.41], [4.98, 1.28, 46.36], [2.53, 3.63, 46.18], [3.8, 5.03, 45.39], [1.21, 2.46, 45.24], [2.28, 0.9, 44.53], [4.93, 3.78, 44.26], [4.89, 1.25, 43.74], [2.3, 3.38, 43.42], [1.2, 5.04, 42.8], [3.85, 2.5, 42.49], [2.82, 0.77, 41.91], [0.19, 3.78, 41.5], [0.19, 1.26, 41.18], [2.88, 3.21, 40.69], [3.84, 0.02, 40.16], [1.17, 2.53, 39.83], [2.13, 0.69, 39.29], [4.82, 3.78, 38.75], [4.81, 1.26, 38.57], [2.16, 3.23, 38.05], [1.16, 5.04, 37.53], [3.86, 2.52, 37.18], [2.85, 0.71, 36.66], [0.2, 3.79, 36.14], [0.2, 1.27, 35.96], [2.88, 3.21, 35.42], [3.85, 0.02, 34.88], [1.17, 2.53, 34.55], [2.14, 0.69, 34.01], [4.82, 3.78, 33.48], [4.81, 1.26, 33.3], [2.16, 3.23, 32.77], [1.16, 5.04, 32.25], [3.86, 2.52, 31.91], [2.85, 0.71, 31.38], [0.21, 3.78, 30.86], [0.2, 1.26, 30.68], [2.89, 3.2, 30.14], [3.85, 0.01, 29.61], [1.17, 2.53, 29.27], [2.13, 0.67, 28.75], [4.82, 3.78, 28.2], [4.81, 1.27, 28.03], [2.16, 3.22, 27.5], [1.17, 5.04, 26.98], [3.85, 2.52, 26.63], [2.87, 0.69, 26.12], [0.21, 3.78, 25.58]], "largest_force_eV_per_A": 0.053}, "notes_on_the_results": {"warnings": ["HfO₂'s bare levels, and so the dipole, are those of its partly filled plane, and may be far from a real surface's. So may the line-up, where the crystals hardly bond.", "HfZrO₄'s bare levels, and so the dipole, are those of its partly filled plane, and may be far from a real surface's. So may the line-up, where the crystals hardly bond."]}, "run_times": ["structure search with the learned potential PET-MAD and D3 (90 atoms): 193 s on 16 vCPUs (Intel Xeon).", "r²SCAN+rVV10 potentials and edges of a bulk crystal in our DFT code, 2 runs (12 atoms): 9 to 10 s each on 16 vCPUs (AMD EPYC, Intel Xeon).", "HSE06 band edges of a bulk crystal in our DFT code, 2 runs (12 atoms): 11 to 15 s each on 16 vCPUs (AMD EPYC, Intel Xeon).", "r²SCAN+rVV10 relaxation of a slab in our DFT code, 5 runs (42 to 90 atoms): 40 to 163 s each on 16 vCPUs (AMD EPYC, Intel Xeon).", "r²SCAN+rVV10 single point of a slab in our DFT code, 5 runs (42 to 90 atoms): 18 to 66 s each on 16 vCPUs (AMD EPYC)."]}